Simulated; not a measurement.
{"title": "Diffusion of Au through hexagonal MoC, as an interstitial", "series": ["Au in conducting carbides, between the sites", "Guests in hexagonal MoC, between the sites"], "method": "Plane-wave PAW DFT in our DFT code, in a neutral periodic cell of the ideal crystal, of fixed size, at 0 K, with no zero-point energy or spin–orbit coupling. The learned potential PET-OMat-S 1.0 proposed starting structures, and gives none of the values. r²SCAN relaxed them with quicker settings: a 2×2×2 k-mesh, a smearing of 0.2 eV, coarser grids, larger cores for a host's late metals, and plane waves that fade out around 390 eV. r²SCAN's energies are single points at those structures, on a 6×6×6 mesh (interpolated from a coarser one) with that cutoff at 450 eV and a search for lower electronic and magnetic states, and are extrapolated from a smearing of 0.1 eV to none. PBEsol, RPBE and optB86b-vdW gave single points on the coarse mesh, with spin only where r²SCAN has moments and with those structures stretched to each one's own lattice, and take r²SCAN's correction for the mesh.", "search": "The potential found 13 forms and tried 106 paths between them. r²SCAN then made 32 relaxations, screened the saddles that could matter by single points, and made 33 climbing-image elastic bands, from bent starts. No saddle's vibrations were calculated. The search lets the guest push out a host atom that stays near, but adds no other defect to the ideal crystal. This is diffusion through the perfect lattice, while in a real film grain boundaries are often much faster.", "definitions": "The migration barrier is the highest saddle of the lowest path found on which the guest can travel without end, over the defect's lowest form. The highest saddle over the guest's own element is the solution energy plus the barrier. The guest comes from face-centred cubic Au. The host's formation energy takes its carbon from diamond. A relaxation volume is by how much the defect would swell the crystal at a fixed shape (which the bulk modulus also assumes), and directions are on the conventional cell's three axes.", "known_errors": "Interstitials' barriers in compounds haven't been checked against measurements. In tests, a final mesh 1.6 times as dense moved 9 barriers by 0.01 eV on average (0.4% of their size, and 0.03 eV at most), and 21 vacancies' formation energies by 0.03 eV on average (1.4% of their size, and 0.13 eV at most). Cells of twice the size moved 14 barriers by 0.09 eV on average (3.0% of their size, and 0.39 eV at most), and 12 vacancies' formation energies by 0.07 eV on average (2.3% of their size, and 0.29 eV at most). VASP in our DFT code's place moved 7 barriers by 0.01 eV on average (0.3% of their size, and 0.02 eV at most), and 4 vacancies' formation energies by 0.01 eV on average (0.3% of their size, and 0.02 eV at most). The search can miss a lower path or form. Of 53 routes that a test searched again, twice as hard and with other potentials, 4 ended with a saddle or a resting form over 0.1 eV lower, and 2 with one that much higher, by up to 23% of the barrier. ", "host": {"name": "hexagonal MoC", "structure": "WC type", "space_group": "P-6m2 (187)", "r²SCAN lattice constants, Å": [2.912, 2.912, 2.817], "r²SCAN bulk modulus, GPa": 365, "supercell": "128 sites, at least 11.27 Å from their images", "formation energy, eV per atom": {"r²SCAN": -0.21, "PBEsol": -0.23, "RPBE": -0.18, "optB86b-vdW": -0.23}, "r²SCAN mean Bader charges, e": {"Mo": 1.34, "C": -1.34}, "r²SCAN chemical potentials, in eV from the pure elements'": {"Mo-rich": {"Mo": 0.0, "C": -0.43}, "C-rich": {"Mo": -0.43, "C": 0.0}}}, "values": {"migration barrier, eV": {"r²SCAN": 2.48, "PBEsol": 2.49, "RPBE": 2.33, "optB86b-vdW": 2.42}, "solution energy, eV": {"r²SCAN": 11.45, "PBEsol": 11.15, "RPBE": 11.07, "optB86b-vdW": 11.17}, "highest saddle over the guest's own element, eV": {"r²SCAN": 13.93, "PBEsol": 13.64, "RPBE": 13.39, "optB86b-vdW": 13.59}, "directions": "That barrier is for travel within the (0 0 1) plane or any equivalent.", "migration barrier in all three dimensions (an upper bound), eV": {"r²SCAN": 3.51, "PBEsol": 3.84, "RPBE": 3.45, "optB86b-vdW": 3.62}, "with the guest never resting on a host atom's site": {"lowest such form over the lowest of all, eV": {"r²SCAN": 1.86, "PBEsol": 2.07, "RPBE": 1.81, "optB86b-vdW": 1.92}, "migration barrier from that form, eV": {"r²SCAN": 4.06, "PBEsol": 4.26, "RPBE": 3.97, "optB86b-vdW": 4.09}}, "agreement": "r²SCAN, PBEsol, RPBE and optB86b-vdW put the migration barrier from 2.33 to 2.49 eV, a spread of 6% of r²SCAN's value."}, "rates": {"about": "Each is log₁₀ of a rate in s⁻¹, as ν exp(−E/kT) with that functional's energy. ν is 4.7 THz, the frequency in a sine-shaped well of the limiting hop's r²SCAN height, length and mass. That leaves out the entropy and the number of equivalent hops, which can add two or more decades, and an error of 0.1 eV is 0.75 decades at 400 °C.", "one interstitial's passages over the highest saddle": {"100 °C": {"r²SCAN": -20.8, "PBEsol": -20.9, "RPBE": -18.7, "optB86b-vdW": -20.1}, "400 °C": {"r²SCAN": -5.9, "PBEsol": -6.0, "RPBE": -4.7, "optB86b-vdW": -5.5}, "800 °C": {"r²SCAN": 1.0, "PBEsol": 1.0, "RPBE": 1.8, "optB86b-vdW": 1.3}}}, "the lowest form, in r²SCAN": {"form": "The guest is on a site of C, 0.15 Å from its centre. An atom of C (2.0 Å from the guest) lies off the sites, 1.54 Å from an atom of C.", "guest's nearest atoms' distances, Å": {"C": [2.04], "Mo": [2.36, 2.36, 2.46, 2.46, 2.47, 2.47]}, "guest's Bader charge, e": -0.57, "guest's Bader volume, Å³": 14.5, "guest's moment, μB": 0.0, "relaxation volume, Å³": 22.4, "atoms around the guest (x y z from it, Å)": "C 1.77 -1.01 0.00; Mo -1.54 0.91 -1.54; Mo -1.54 0.91 1.54; Mo 0.14 -1.90 -1.56; Mo 0.14 -1.90 1.56; Mo 1.71 0.85 -1.56; Mo 1.71 0.85 1.56; C 0.12 -0.05 2.85; C 0.12 -0.05 -2.85; C -2.86 -0.03 0.00; C -1.39 2.51 0.00; C -1.30 -2.61 0.00; C 1.61 2.45 0.00; C 1.66 -2.55 0.00; C 3.04 -0.14 0.00"}, "the highest saddle, in r²SCAN": {"on a hop in which": "an atom of C moves 2.13 Å and the guest moves 1.55 Å", "guest's nearest atoms' distances, Å": {"C": [2.07, 2.09, 2.13], "Mo": [2.37, 2.37, 2.43, 2.43, 2.61, 2.61]}, "guest's Bader charge, e": -0.48, "guest's Bader volume, Å³": 14.2, "guest's moment, μB": 0.0, "relaxation volume, Å³": 24.8, "atoms around the guest (x y z from it, Å)": "C -0.44 -2.02 0.00; C 0.90 1.88 0.00; C -2.03 0.65 0.00; Mo 1.24 -1.25 -1.59; Mo 1.24 -1.25 1.59; Mo -0.47 1.75 -1.62; Mo -0.47 1.75 1.62; Mo -1.90 -1.06 -1.44; Mo -1.90 -1.06 1.44; C 1.11 0.68 -2.83; C 1.11 0.68 2.83; C 2.58 -1.91 0.00; C -0.31 3.24 0.00; Mo 2.54 1.58 -1.41; Mo 2.54 1.58 1.41; C -0.37 -1.89 -2.85; C -0.37 -1.89 2.85; C -1.85 0.68 -2.85; C -1.85 0.68 2.85"}, "path": {"about": "Energies here are r²SCAN's with the quicker settings, over form A, which is the lowest with the final ones. These hops can be repeated without end, and each round advances the guest by 2.91 Å along [1 1 0] on average.", "forms": {"A": {"energy, eV": 0.0, "form": "The guest is on a site of C, 0.15 Å from its centre. An atom of C (2.0 Å from the guest) lies off the sites, 1.54 Å from an atom of C."}, "B": {"energy, eV": 1.84, "form": "The guest lies off the sites, 1.6 Å from the nearest."}}, "hops": [{"from": "A", "to": "B", "in which": "an atom of C moves 2.13 Å and the guest moves 1.55 Å", "top, eV": 2.42}, {"from": "B", "to": "A", "in which": "an atom of C moves 2.13 Å and the guest moves 1.55 Å", "top, eV": 2.42}]}, "run_times": ["r²SCAN relaxation of the perfect supercell, in our DFT code (128 atoms): 54 s on 16 vCPUs (AMD EPYC).", "r²SCAN single points at the full cutoff, on the fine mesh with a search for lower electronic states, and on the coarse mesh, in our DFT code (128 atoms): 450 s on 16 vCPUs (AMD EPYC).", "single points in PBEsol, RPBE, optB86b-vdW, in our DFT code (128 atoms): 96 s on 8 vCPUs (AMD EPYC).", "relaxations of a reference crystal or molecule in each functional, in our DFT code, 8 runs (1 to 8 atoms): 5 to 15 s each on 8 vCPUs (AMD EPYC, Intel Xeon).", "a search for forms and paths with the learned potential PET-OMat-S 1.0, which only proposes structures (129 atoms): 3,508 s on 8 vCPUs (AMD EPYC).", "a stretch of the search for the lowest path, which is many r²SCAN relaxations and elastic bands, in our DFT code (129 atoms): 1,037 s on one H100.", "r²SCAN single points at the full cutoff, on the fine mesh with a search for lower electronic states, and on the coarse mesh, in our DFT code, 5 runs (129 atoms): 30 to 38 s each on one H100.", "single points in PBEsol, RPBE, optB86b-vdW, in our DFT code (129 atoms): 91 s on one H100."]}